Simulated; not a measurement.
{"reaction": "GeH2(CH2CH3)2 + Zn(C2H5)2 → GeH(CH2CH3)3 + ZnH(C2H5)", "what": "Exchange of ligands in the gas: H on Ge changes places with C2H5 on the Zn of Zn(C2H5)2.", "about": "One reaction of two uncharged molecules in the gas. The first is a precursor for atomic layer or chemical vapour deposition, a fragment of one or the product of its earlier exchanges, and the other a co-reactant, etchant, by-product or radical that it may meet. Such reactions run where doses overlap, and are only analogues of those on a surface. The reaction was listed by rule, so the same pair may react faster in another way, and its molecules may never have been made. Each is taken as a monomer, though some, such as BH3 and many of Al's, dimerise. Formulas show which atoms are joined, and no multiple bonds.", "method": {"program": "PySCF 2.15.1, in Gaussian basis sets with density fitting. Elements beyond Kr have scalar-relativistic core potentials, and lighter ones no relativity.", "search": "The learned potential OrbMol-v2 searched each molecule's shapes, conformers and spins. It sought the path from random guesses with the bonds half made, and by drawing the free molecules together, and followed each saddle down on both sides. Isomers of one complex are taken to interconvert freely.", "structures": "The lowest few forms of each molecule and the lowest path's saddles were relaxed in ωB97X-D3(BJ), in def2-TZVP with def2-SVP on C and H. So were that path's intermediates, and the reactants' complex and the deepest one where the potential binds them by over 34 kJ/mol, in one whole spin. That functional also gave the harmonic vibrations (by finite differences), the dipoles, the Mayer bond orders and the Hirshfeld charges, whose free atoms are spherical, spin-restricted Hartree–Fock ones.", "energies": "Single points on those structures in def2-TZVPD, with no counterpoise correction. ωB97M-V is the main method, and each molecule has the spin that is lowest in it. Open shells are unrestricted, and so is a singlet saddle, pair's complex or molecule with a partly filled d shell, where ωB97X-D3(BJ) finds that lower. Those states were tested for stability only in that functional, from which the others start. The d⁰ molecules of Cr, Ru and Os were tested too, unless a doubt says otherwise, but are taken as open shells only where all four functionals prefer that by 8 kJ/mol or more, since exact exchange favours it. Other singlet molecules are restricted and untested. r²SCAN has no exact exchange, and usually puts barriers too low. Spin–orbit coupling is left out, but for the levels of free O, OH and halogen atoms, which are from separate first-order PBE0 runs in our DFT code.", "CCSD(T)": "On restricted Hartree–Fock orbitals with a frozen core, in def2-TZVPP, plus MP2's change on going to def2-QZVPP. It isn't extrapolated to a complete basis. Transition metals' outer s and p shells, and the d shells of Ga to Br and In to I, are correlated in these valence bases with no counterpoise correction, which overbinds their saddles and complexes (by up to 26 kJ/mol, or 39%, in a few tests in MP2).", "thermal_terms": "Ideal gases at 1 bar, of rigid rotors with unscaled harmonic vibrations, each in one conformer. The entropy of modes under about 100 cm⁻¹ is damped by Grimme's formula. All the methods share these terms.", "rates": "Transition-state theory from the free reactants over each saddle, with Eckart's tunnelling. That is in series with their meeting, as hard spheres 5 Å across, and with the products' parting, by detailed balance with such a meeting (or for a single product, with its falling apart at kT/h). They're forward rates, in the limit of high pressure, with any complex in a steady state. An error of 10 kJ/mol changes one eightfold at 300 °C. The shared entropies' error can be tenfold too, and isn't in the spread."}, "known_errors": ["Against measurements on small molecules, ωB97M-V missed three of our five marks. Its reaction enthalpies are off by 7 kJ/mol on average (8%) in 27 cases with no transition metal, which passed, and by 20 (24%) in 14 with one, which missed. Its 16 rates of abstraction are off threefold on average, which passed. Its 12 other rates are off twentyfold, and their changes between like cases by 106%, which missed. The worst are its only two of transition metals: Ti(NMe2)4 with NH3 is ten million times too slow, for no known reason, and Fe(CO)4 with H2, which changes spin, 20,000 times too fast. Its 20 activation energies are off by 7 kJ/mol (42%), which missed. In that order CCSD(T), which lacks that Ti case, is off by 6%, 16%, elevenfold, eightfold and 21%. Four more cases have no calculated rate. Nearly all the rates are of silanes and germanes, and none is of Mo, W, Ru, Rh or Ir, nor of an exchange between centres, a silylation, an addition to an oxo or a transfer of O.", "In 47 random cases with a rate, most of them small, a separate search from other random starts gave one over ten times higher in 1 (2%), by 300,000 times, and over ten times lower in 2.", "DFT refines only the potential's lowest saddle for a stage, unless that fails. "], "molecules": {"GeH2(CH2CH3)2": {"spin": "singlet", "reacting_bonds": ["Ge–H 1.54 Å, order 0.95"], "charges_e": ["Ge +0.31"], "dipole_D": 0.77, "symmetry_number": 2}, "Zn(C2H5)2": {"spin": "singlet", "reacting_bonds": ["Zn–C 1.96 Å, order 0.97"], "charges_e": ["Zn +0.48"], "dipole_D": 0.13, "symmetry_number": 2}, "GeH(CH2CH3)3": {"spin": "singlet", "reacting_bonds": ["Ge–C 1.96 Å, order 1.03"], "charges_e": ["Ge +0.34"], "dipole_D": 0.57, "symmetry_number": 1}, "ZnH(C2H5)": {"spin": "singlet", "reacting_bonds": ["Zn–H 1.54 Å, order 0.94"], "charges_e": ["Zn +0.41"], "dipole_D": 0.54, "symmetry_number": 1}}, "reaction_enthalpy_at_298_K_kJ_mol": {"ωB97M-V": -16.7, "PW6B95-D3(BJ)": -12.1, "PBE0-D3(BJ)": -13.6, "r²SCAN-D4": -12.2, "CCSD(T)": -9.4, "range": "7.3 kJ/mol, 57% of their mean size", "signs": "agree"}, "of_which_zero_point_kJ_mol": -0.9, "reaction_entropy_at_298_K_J_mol_K": -16.2, "ωB97M-V_reaction_free_energy_at_1_bar_kJ_mol": {"100 °C": -10.9, "200 °C": -9.7, "300 °C": -8.5, "400 °C": -7.5}, "paths": [{"whole_spin": "singlet", "tries": 224, "path": "The lowest found. A lower one may exist.", "stages": [{"saddle_between": "the reactants' complex and the products' complex, by descents on the potential, whose saddle is like this one", "imaginary_mode_cm-1": "242i", "enthalpy_over_the_free_reactants_at_298_K_kJ_mol": {"ωB97M-V": 128.7, "PW6B95-D3(BJ)": 123.5, "PBE0-D3(BJ)": 119.2, "r²SCAN-D4": 114.6, "range": "14.1 kJ/mol, 12% of their mean size", "signs": "agree"}, "of_which_zero_point_kJ_mol": 1.8, "entropy_at_298_K_J_mol_K": -197.5, "parting": ["Ge–H 1.91 Å, order 0.27", "Zn–C 2.14 Å, order 0.55"], "forming": ["Ge–C 2.43 Å, order 0.43", "Zn–H 1.63 Å, order 0.64"], "other_bonds_between_the_two": ["Ge–Zn 2.59 Å, order 0.27"], "charge_on_the_first_reactants_atoms_e": -0.01, "structure_Å": "C 0.00 0.00 0.00; H 1.06 -0.30 -0.04; H -0.04 0.98 0.50; H -0.52 -0.72 0.65; C -0.61 0.04 -1.40; H -1.68 0.31 -1.36; H -0.12 0.81 -2.02; Ge -0.56 -1.67 -2.39; H 1.23 -1.67 -1.71; H -1.58 -1.33 -3.52; C -1.14 -3.20 -1.33; H -1.90 -3.73 -1.92; H -1.66 -2.80 -0.44; C -0.02 -4.16 -0.92; H -0.41 -5.03 -0.37; H 0.72 -3.66 -0.27; H 0.53 -4.54 -1.80; Zn 1.87 -2.19 -3.12; C 3.68 -2.33 -3.89; H 4.41 -2.51 -3.08; H 3.95 -1.34 -4.30; C 3.81 -3.40 -4.98; H 3.59 -4.41 -4.58; H 3.11 -3.23 -5.81; H 4.83 -3.44 -5.41; C 0.25 -2.93 -4.30; H -0.71 -3.41 -4.06; H 0.95 -3.79 -4.42; C 0.16 -2.16 -5.61; H -0.54 -1.30 -5.52; H -0.21 -2.78 -6.44; H 1.14 -1.75 -5.92"}]}], "rates": {"°C": [100, 200, 300, 400], "log10_rate_constant_cm3_per_molecule_and_s": {"ωB97M-V": [-34.8, -30.9, -28.3, -26.5], "PW6B95-D3(BJ)": [-34.1, -30.3, -27.8, -26.1], "PBE0-D3(BJ)": [-33.5, -29.8, -27.4, -25.7], "r²SCAN-D4": [-32.8, -29.3, -27.0, -25.4], "range": [2.0, 1.6, 1.3, 1.1]}, "ωB97M-V_log10_chance_per_collision": [-25.2, -21.4, -18.8, -17.0], "ωB97M-V_limited_at_300_°C_by": "a saddle", "ωB97M-V_tunnelling_factor_at_the_highest_saddle": [1.0, 1.0, 1.0, 1.0]}, "run_times": ["search over shapes, conformers and spins, with the learned potential OrbMol-v2, 4 runs (9 to 23 atoms): 17 to 93 s each on 4 vCPUs (AMD EPYC).", "ωB97X-D3(BJ) relaxations and vibrations, and single points in four functionals, in PySCF, 3 runs (15 to 23 atoms): 303 to 1,303 s each on 8 vCPUs (AMD EPYC, Intel Xeon).", "ωB97X-D3(BJ) relaxations and vibrations, and single points in four functionals, in PySCF (9 atoms): 127 s on 4 vCPUs (AMD EPYC).", "search for a reaction's path, with the learned potential OrbMol-v2, 2 runs (32 atoms): 1,973 to 2,205 s each on 16 vCPUs (AMD EPYC).", "ωB97X-D3(BJ) saddle search and vibrations, and single points in four functionals, in PySCF (32 atoms): 3,079 s on 16 vCPUs (AMD EPYC).", "CCSD(T) in a triple-zeta basis, and MP2 in that and a quadruple-zeta one, in PySCF, 2 runs (15 to 17 atoms): 1,081 to 1,568 s each on 16 vCPUs (AMD EPYC).", "CCSD(T) in a triple-zeta basis, and MP2 in that and a quadruple-zeta one, in PySCF (23 atoms): 5,286 s on 32 vCPUs (AMD EPYC).", "CCSD(T) in a triple-zeta basis, and MP2 in that and a quadruple-zeta one, in PySCF (9 atoms): 245 s on 8 vCPUs (AMD EPYC)."]}